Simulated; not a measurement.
{"material": "I4/mmm NbPd₃(101) on Pnna GeAsSe(001)", "family": "metals on semiconductors and insulators", "design": {"substrate": "GeAsSe", "film": "NbPd3", "fit": 1}, "method": "One abrupt interface between two stoichiometric slabs in vacuum, at 0 K, with the film strained to the substrate. Indices are on the axes of each space group's standard setting. Each crystal was relaxed beforehand in r²SCAN+rVV10 in VASP. The learned potential PET-MAD ranked its faces and endings, and with D3 chose the arrangement, and but for magnetic metals and some other magnets set the film's thinning and inner displacements and each slab's far face, which DFT holds as they are. r²SCAN+rVV10 in our DFT code (PAW, 480 eV, dipole correction) relaxed up to 6 Å on each side of the interface, and the same atoms of each slab alone, for up to three pairs of endings. The values are those of the pair with the highest work of separation less the cost of its two cuts, which is the potential's less what the bare slabs gain in DFT. Band edges are those of the unstrained bulk crystals in HSE06, plus any spin–orbit shift from r²SCAN in VASP, lined up by the atoms' potentials in each slab's middle, and followed to the interface along any field there.", "check_against_measurements": {"summary": "The barriers were compared with published measurements on 249 pairs, whatever face was measured and with a pair's two barriers related by its measured gap, and were 0.45 eV off for electrons and 0.53 for holes (root mean square), with the largest misses on wide gaps. Their differences between two substrates under one metal beat predicting none, though for electrons only narrowly without the gaps of over 5 eV, but those between two metals on one substrate didn't: they were 0.44 eV off against 0.38, though 70% of those measured at 0.2 eV or more had the right sign. The works were compared with those of 62 pairs, mostly from liquid drops on ceramics or glass and then raised by 28% (the median by which the solid metals' calculated surface energies exceed their liquids' measured surface tensions), and were 0.76 J/m² too high on average, most of all on nitrides, SiC and diamond, and their differences were worse than predicting none (1.04 against 0.54 J/m²). The dipole is unchecked. Where two metals' barriers were calculated to differ by 0.65 eV or more, the measured difference was typically a third of that, so a ranking of metals is the calculation's, and may not hold in real contacts. The 25 electron barriers that were calculated at 0.6 eV or less, with 1.5 eV or more for holes, were 0.5 eV too low on average. About a fifth of the library was added after this comparison: most of its magnets, ordered alloys and semimetals, every crystal of over 24 atoms, and those with Pr, Nd or a noble gas. Eleven electron barriers with those metals, seven of them Cr's, were then 0.77 eV off, or 0.43 without Cr on BN, which was 2.2 eV too low. Three more were stopped unfinished.", "properties": {"electron barrier": {"bar": "missed, with an error in a change of substrate of 0.63 eV, against a bar of 0.40 and 1.31 for predicting no change", "least_change_taken_as_resolved": "0.65 eV"}, "hole barrier": {"bar": "missed, with an error in a change of substrate of 0.80 eV, against a bar of 0.40 and 1.71 for predicting no change", "least_change_taken_as_resolved": "0.8 eV"}}, "failed": {"a barrier's change between two metals on one substrate": "an error of 0.44 eV, against a bar of 0.40 and 0.38 for predicting no change", "work of separation": "an error in a change of 1.04 J/m², against a bar of 0.45 and 0.54 for predicting no change"}}, "known_limit": "Against measurements of liquid metals on crystals with a gap, this method's works of separation did worse than predicting no change. They are those of ideal, clean faces, and can be many times the measured ones, above all on diamond, SiC and nitrides.", "warnings": ["Nothing tests how far the two crystals would react in time, or whether this interface could be grown. Other faces, endings or oxygen contents can give very different values."], "caution": "Some of these results are doubtful; see the notes after them.", "substrate": {"formula": "GeAsSe", "space_group": "Pnna", "lattice_lengths_A": [5.091, 10.189, 11.843], "face": "(001)", "cells_in_the_ending": 1, "outer_planes_before_relaxing": "As₂Se₂, Ge₃ at 1.6 Å, Ge at 1.8 Å", "on_the_relaxed_bare_face": "each element's outermost atom lies at a depth of 0.0 Å for Se, 0.3 Å for As and 1.5 Å for Ge", "hse06_gap_eV": 2.28, "r2scan_rvv10_gap_without_spin_orbit_coupling_eV": 1.83, "spin_orbit_coupling_included": true, "bare_ionisation_energy_eV": 6.04, "bare_electron_affinity_eV": 3.76}, "film": {"formula": "NbPd3", "space_group": "I4/mmm", "lattice_lengths_A": [3.896, 3.896, 7.995], "face": "(101)", "cells_in_the_ending": 1, "outer_planes_before_relaxing": "Nb, Pd at 0.9 Å, Pd at 1.8 Å, Pd at 2.6 Å", "on_the_relaxed_bare_face": "each element's outermost atom lies at a depth of 0.0 Å for Nb and 0.5 Å for Pd", "note": "The lattice lengths are the unstrained crystal's, and the bare levels the strained film's.", "bare_work_function_eV": 3.65}, "fit": "3 cells of NbPd₃(101) on 1 of GeAsSe(001), with [11-1] along [100], in 51.9 Å² and 96 atoms; the film is strained by +4.9% and −4.9% in the plane and +0.5% along its normal", "values": {"electron_barrier_eV": 1.1, "hole_barrier_eV": 1.17, "work_of_separation_J_per_m2": 2.46, "shortest_distance_across_A": 2.44, "interface_dipole_eV": -1.22}, "standard_errors": {}, "definitions": {"electron_barrier_eV": "The substrate's conduction edge less the Fermi level.", "hole_barrier_eV": "The Fermi level less the substrate's valence edge.", "work_of_separation_J_per_m2": "The energy to part the interface into two relaxed slabs, with the film still strained.", "shortest_distance_across_A": "The shortest distance between an atom of the substrate and one of the film.", "interface_dipole_eV": "How far joining raises the film's levels against the substrate's, from where a common vacuum level puts them."}, "search": ["the learned potential PET-MAD, with D3's dispersion, relaxed 48 placings of 3 pairs of endings, and has a work of separation of 2.68 J/m² for this one", "GeAsSe ends, before relaxing and in one cell of its face, in As₂Se₂, Ge₃ at 1.6 Å, Ge at 1.8 Å", "NbPd₃ ends, before relaxing and in one cell of its face, in Nb, Pd at 0.9 Å, Pd at 1.8 Å, Pd at 2.6 Å"], "other_endings": ["in the same DFT with NbPd₃ ending in Pd, Nb at 0.9 Å, Pd at 1.8 Å, Pd at 2.6 Å, which ranks 0.18 J/m² behind: electron barrier 1.31 eV, hole barrier 0.97 eV, dipole −0.47 eV and work of separation 2.03 J/m², with a bare work function of 4.60 eV for NbPd₃ and Nb–Se nearest across (its joined cell's furthest atom, of Se, moved 2.39 Å; less sure, for a rearranged joined cell and the start of a reaction or of mixing)", "in the same DFT with NbPd₃ ending in Pd, Pd at 0.9 Å, Nb at 1.8 Å, Pd at 2.6 Å, which ranks 0.79 J/m² behind: electron barrier 0.87 eV, hole barrier 1.41 eV, dipole −0.06 eV and work of separation 1.43 J/m², with a bare work function of 4.57 eV for NbPd₃ and Pd–As nearest across (its joined cell's furthest atom, of As, moved 0.46 Å)"], "bonding": "shortest distance across 2.44 Å (Pd–As, the film's atom first); contacts within 1.17 times their covalent radii and 0.7 Å of both atoms' shortest: Pd–As 3.9 per nm² at 2.44–2.75 Å, Pd–Se 3.9 per nm² at 2.46–2.63 Å, Nb–As 7.7 per nm² at 2.54–2.73 Å, Nb–Se 9.6 per nm² at 2.67–2.75 Å, Nb–Ge 1.9 per nm² at 2.75 Å", "structure": {"cell_A": [[5.091, 0.0, 0.0], [0.0, 10.189, 0.0], [0.0, 0.0, 50.4]], "symbols": "Se Se As As Ge Ge Ge Ge As As Se Se Se Se As As Ge Ge Ge Ge As As Se Se Se Se As As Ge Ge Ge Ge As As Se Se Se Se As As Ge Ge Ge Ge As As Se Se Pd Pd Pd Nb Pd Pd Pd Nb Pd Pd Pd Nb Pd Pd Pd Nb Pd Pd Pd Nb Pd Pd Pd Nb Pd Pd Pd Nb Pd Pd Pd Nb Pd Pd Pd Nb Pd Pd Pd Nb Pd Pd Pd Nb Pd Pd Pd Nb", "substrate_atoms": 48, "positions_from_the_learned_potential_A": [[4.74, 1.58, 7.21], [2.9, 8.61, 7.21], [0.4, 5.96, 7.48], [2.15, 4.23, 7.48], [3.82, 10.19, 8.69], [1.52, 7.64, 8.88], [1.03, 2.56, 8.88], [3.82, 5.1, 9.09], [0.41, 9.31, 10.29], [2.15, 0.88, 10.28], [4.72, 3.49, 10.56], [2.92, 6.7, 10.56], [0.36, 6.69, 13.18], [2.18, 3.5, 13.18], [4.69, 0.87, 13.42], [2.95, 9.32, 13.42], [1.27, 5.09, 14.67], [3.6, 2.55, 14.85], [4.04, 7.64, 14.85], [1.27, 0.0, 15.02], [4.69, 4.22, 16.27], [2.95, 5.97, 16.27], [0.36, 8.6, 16.51], [2.18, 1.59, 16.51], [4.73, 1.59, 19.11], [2.91, 8.6, 19.11], [0.4, 5.97, 19.34], [2.15, 4.22, 19.34], [3.82, 0.0, 20.59], [1.5, 7.64, 20.77], [1.05, 2.55, 20.77], [3.82, 5.09, 20.94], [0.4, 9.32, 22.19], [2.15, 0.87, 22.19], [4.73, 3.5, 22.43], [2.91, 6.69, 22.43], [0.51, 6.66, 26.0], [2.1, 3.97, 25.28], [4.63, 0.94, 24.88], [3.03, 9.2, 25.1], [1.35, 4.83, 27.42], [3.27, 2.3, 26.44], [4.04, 8.07, 27.0], [1.48, 0.5, 26.37], [4.48, 3.55, 28.27], [2.76, 7.1, 28.79], [0.23, 9.75, 28.38], [2.17, 2.15, 29.45], [4.1, 3.27, 43.19], [1.54, 4.25, 42.46], [4.04, 5.29, 41.51], [1.45, 6.29, 40.81], [0.58, 3.93, 39.79], [3.1, 4.93, 38.94], [0.51, 5.94, 38.07], [4.74, 3.57, 37.19], [2.19, 4.59, 36.32], [4.69, 5.6, 35.43], [3.78, 3.21, 34.55], [1.23, 4.23, 33.69], [3.78, 5.24, 32.82], [1.26, 6.18, 31.9], [0.17, 3.99, 30.87], [4.68, 1.55, 30.09], [2.4, 6.67, 43.19], [4.94, 7.64, 42.46], [2.34, 8.68, 41.51], [4.84, 9.69, 40.81], [3.97, 7.33, 39.79], [1.41, 8.33, 38.94], [3.91, 9.34, 38.07], [3.05, 6.97, 37.19], [0.49, 7.99, 36.32], [3.01, 8.99, 35.44], [2.13, 6.58, 34.57], [4.7, 7.59, 33.65], [2.13, 8.59, 32.85], [4.54, 9.67, 31.93], [3.84, 7.21, 31.0], [2.73, 4.78, 29.81], [0.7, 10.07, 43.19], [3.24, 0.85, 42.46], [0.65, 1.89, 41.51], [3.15, 2.89, 40.81], [2.28, 0.54, 39.79], [4.8, 1.54, 38.94], [2.21, 2.55, 38.07], [1.35, 0.17, 37.19], [3.88, 1.19, 36.32], [1.27, 2.21, 35.42], [0.42, 10.0, 34.53], [2.93, 0.84, 33.71], [0.28, 1.91, 32.75], [2.76, 2.89, 31.92], [2.04, 0.37, 31.14], [1.14, 8.23, 30.37]], "relaxed_positions_A": [[4.74, 1.58, 7.21], [2.9, 8.61, 7.21], [0.4, 5.96, 7.48], [2.15, 4.23, 7.48], [3.82, 10.19, 8.69], [1.52, 7.64, 8.88], [1.03, 2.56, 8.88], [3.82, 5.1, 9.09], [0.41, 9.31, 10.29], [2.15, 0.88, 10.28], [4.72, 3.49, 10.56], [2.92, 6.7, 10.56], [0.36, 6.69, 13.18], [2.18, 3.5, 13.18], [4.69, 0.87, 13.42], [2.95, 9.32, 13.42], [1.27, 5.09, 14.67], [3.6, 2.55, 14.85], [4.04, 7.64, 14.85], [1.27, 0.0, 15.02], [4.69, 4.22, 16.27], [2.95, 5.97, 16.27], [0.36, 8.6, 16.51], [2.18, 1.59, 16.51], [4.73, 1.59, 19.11], [2.91, 8.6, 19.11], [0.4, 5.97, 19.34], [2.15, 4.22, 19.34], [3.82, 0.0, 20.59], [1.5, 7.64, 20.77], [1.05, 2.55, 20.77], [3.82, 5.09, 20.94], [0.4, 9.32, 22.19], [2.15, 0.87, 22.19], [4.73, 3.5, 22.43], [2.91, 6.69, 22.43], [0.53, 6.66, 25.99], [2.08, 3.95, 25.27], [4.61, 0.91, 24.84], [3.03, 9.19, 25.09], [1.37, 4.83, 27.44], [3.28, 2.29, 26.43], [4.06, 8.08, 27.0], [1.48, 0.5, 26.33], [4.47, 3.56, 28.27], [2.81, 7.14, 28.82], [0.27, 9.76, 28.33], [2.19, 2.13, 29.46], [4.08, 3.27, 43.21], [1.53, 4.25, 42.47], [4.03, 5.29, 41.53], [1.44, 6.29, 40.83], [0.56, 3.93, 39.81], [3.09, 4.93, 38.96], [0.5, 5.94, 38.09], [4.73, 3.57, 37.21], [2.17, 4.59, 36.34], [4.68, 5.6, 35.46], [3.76, 3.21, 34.57], [1.22, 4.25, 33.7], [3.81, 5.24, 32.82], [1.28, 6.17, 31.9], [0.18, 3.99, 30.87], [4.71, 1.56, 30.11], [2.39, 6.67, 43.21], [4.92, 7.64, 42.47], [2.33, 8.69, 41.53], [4.83, 9.69, 40.83], [3.96, 7.33, 39.81], [1.39, 8.33, 38.96], [3.89, 9.34, 38.09], [3.03, 6.97, 37.21], [0.48, 7.99, 36.34], [3.0, 9.0, 35.46], [2.12, 6.59, 34.58], [4.68, 7.61, 33.66], [2.12, 8.59, 32.85], [4.51, 9.7, 31.93], [3.86, 7.21, 31.02], [2.71, 4.8, 29.84], [0.69, 10.07, 43.21], [3.23, 0.85, 42.47], [0.63, 1.89, 41.53], [3.13, 2.9, 40.83], [2.26, 0.54, 39.81], [4.79, 1.54, 38.96], [2.2, 2.55, 38.09], [1.33, 0.18, 37.21], [3.87, 1.2, 36.34], [1.27, 2.21, 35.44], [0.41, 10.01, 34.54], [2.9, 0.85, 33.72], [0.28, 1.93, 32.78], [2.76, 2.88, 31.92], [1.98, 0.37, 31.16], [1.12, 8.23, 30.37]], "largest_force_eV_per_A": 0.041}, "notes_on_the_results": {"warnings": ["The joined cell has rearranged, moving an atom of As in GeAsSe by 1.4 Å, and another search could end elsewhere.", "The crystals have begun to react or mix, and the values include that. These atoms have lost at least half of their shortest bonds to their own crystal, and are bonded to the other: 1 Se of GeAsSe (from Ge to Pd)."]}, "run_times": ["structure search with the learned potential PET-MAD and D3 (96 atoms): 337 s on 16 vCPUs (AMD EPYC).", "r²SCAN+rVV10 potentials and edges of a bulk crystal in our DFT code (24 atoms): 32 s on 16 vCPUs (Intel Xeon).", "HSE06 band edges of a bulk crystal in our DFT code (24 atoms): 33 s on 60 vCPUs (Intel Xeon).", "r²SCAN+rVV10 relaxation of a slab in our DFT code, 7 runs (48 to 96 atoms): 30 to 325 s each on 16 vCPUs (AMD EPYC, Intel Xeon).", "r²SCAN+rVV10 single point of a slab in our DFT code, 7 runs (48 to 96 atoms): 51 to 348 s each on 16 vCPUs (AMD EPYC, Intel Xeon)."]}